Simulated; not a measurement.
{"formula": "Sr2TaN3", "space_group": "Cmc2_1", "property": "orbital make-up of the electronic states", "method": {"name": "r²SCAN, with Löwdin's projections of the states", "program": "our DFT code", "known_error": "In our tests on 61 crystals, our DFT code and VASP agreed within 0.05 eV on a centre and 1 point on a share nine times in ten, but another choice of orbitals often changes a share by 10 to 60% of itself, and typically moves a centre by 0.1 eV, or by 0.3 for an early metal's d and 0.7 for a metal's p."}, "notes": ["Our DFT code projects the states on free atoms' orbitals, made orthogonal by Löwdin's method, and our own script averages over energy, so counts and shares are approximate.", "A shell's centre is the mean energy of the middle 80% of its filled states, over all its element's atoms, and its marks are the means around their 10% and 90% points. Its count includes its share of the bonds, so a formally empty shell has one too.", "What a shell has below the lowest energy that is counted, as in the 2s bands of N, O and F, is left out, so its count can be short.", "Energies are from the valence-band top, and states are counted down to −12 eV. A shell may have gaps between its marks, so its centre is a mean and needn't be a level. Weight in a distant band can pull a mark far out, and the centre too.", "The shares of the highest filled and the lowest empty state are means over any states that are degenerate with them. Those within 0.3 eV can differ, since a flatter band nearby can outweigh that state.", "The empty d shell of Sr is projected on for the shares, and not for the counts.", "The d shell of Sr is wide enough to take in part of the neighbours' states, so its weight in the filled states can be too high.", "These states are calculated without spin–orbit coupling, which would split Ta 5d.", "The remaining notes are on the crystal's structure and ground state.", "The gap in r²SCAN is typically 20 to 30% too narrow, by our tests."], "caution": "Some of these results are doubtful; see the notes after them.", "structure": {"cell": {"a": 11.783, "b": 6.869, "c": 5.579}, "sites": [["Sr", "8b", 0.1612, 0.1703, 0], ["Ta", "4a", 0, 0.345, 0.4732], ["N", "4a", 0, 0.3933, 0.1271], ["N", "8b", 0.1366, 0.198, 0.5318]], "relaxed_in": "r²SCAN", "starting_structure": "a guess, made by putting other elements into another crystal's structure, and relaxing or resizing it with learned potentials"}, "values": {"filled_shells": {"Ta 5d": {"electrons_per_atom": 3.0, "centre_eV": -2.67, "lower_mark_eV": -5.0, "upper_mark_eV": -1.4}, "N 2p": {"electrons_per_atom": 4.4, "centre_eV": -1.62, "lower_mark_eV": -3.3, "upper_mark_eV": -0.3}}, "shares_within_0.3_eV_of_the_valence_band_top_percent": {"N 2p": 86, "Sr 4d": 10, "Ta 5d": 1, "the rest": 4}, "shares_within_0.3_eV_of_the_conduction_band_bottom_percent": {"Sr 4d": 12, "Ta 5d": 7, "N 2p": 4, "the rest": 77}, "shares_of_the_highest_filled_state_percent": {"N 2p": 89, "Sr 4d": 6, "the rest": 4}, "shares_of_the_lowest_empty_state_percent": {"Sr 4d": 2, "N 2p": 2, "Ta 5d": 1, "the rest": 95}}, "ground_state": {"method": "r²SCAN", "program": "our DFT code", "energy_above_hull_meV_per_atom": 0, "magnetic_order": "none"}, "notes_on_the_results": {"notes": ["The rest of the states lies in shells that aren't named, such as most elements' outer s, or in no orbital, as between the atoms. At the conduction-band bottom it is so large that the named shells are a poor description. Most metals' empty p shells aren't projected on, so their neighbours' counts and shares take in part of that weight."]}, "run_times": {"this_property": ["Our DFT code, r²SCAN single point with density of states, 2 runs (12 atoms, 5×5×5 k-mesh, 10×10×10 k-mesh for the density of states): 26 to 39 s each on 16 vCPUs (AMD EPYC).", "Of these, the runs added for the analysis of the shells (methods run: r²SCAN) used 6.9 vCPU-minutes.", "Of these, the runs added for the analysis of the band edges (methods run: r²SCAN) used 10 vCPU-minutes.", "A calculation may also rest on runs that weren't added for it."]}}